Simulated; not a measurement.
{"formula": "CaTi2O5", "space_group": "Pbam", "property": "phonon spectrum", "method": {"name": "harmonic phonons by finite displacements in r²SCAN", "program": "The DFT code for the forces and phonopy 4.13 for the interpolation, with our own scripts for the force constants and sums", "known_error": "In our tests of r²SCAN on insulators without moments, the highest optical frequency at Γ, without any longitudinal shift, was typically 1.3% from the measured one (91 crystals) and the entropy at 298 K 1.2% (62), with nine in ten within about 6 and 4%, but one soft polar mode was 30% too low."}, "notes": ["The force constants are from frozen waves at 8 distinct wavevectors, on a superlattice that is at least 11 Å across.", "The LO–TO splitting is from Born charges and ε∞ found by perturbation theory with r²SCAN.", "The sums over the modes are given whether or not the crystal survives to each temperature, and leave out anharmonicity and thermal expansion.", "An instability between the calculated wavevectors could be missed, as could a weak one to a uniform strain.", "The Debye temperature is that of a Debye spectrum with the same mean frequency, and can lie far from the usual one, which rests on the sound waves.", "The dispersion's lines are in the reciprocal axes of the conventional cell, and run from Γ up to the wave that doubles the primitive cell. A point with * is interpolated, which is least sure for the lowest branches, and can make a real mode imaginary. At ζ = 0 the longitudinal modes have their shift for that direction. Only the lowest and the highest modes are listed, and … stands for the rest.", "Wavevectors q are in the reciprocal axes of the conventional cell.", "The remaining notes are on the crystal's structure and ground state.", "In a wide-gap oxide of Ti, V, Nb, Ta, Mo or W, the gap in r²SCAN is typically 0 to 15% below the measured edge of absorption, by our tests."], "values": {"has_imaginary_modes": false, "highest_frequency_cm-1": 848, "optical_frequencies_at_gamma_cm-1": [96, 102, 114, 117, 120, 132, 134, 154, 156, 160, 162, 164, 166, 171, 175, 184, 184, 188, 193, 203, 210, 211, 212, 220, 222, 230, 237, 240, 241, 243, 256, 260, 281, 282, 284, 284, 287, 292, 293, 314, 323, 324, 330, 332, 340, 369, 374, 378, 378, 387, 390, 400, 404, 408, 417, 425, 428, 431, 436, 446, 449, 451, 455, 457, 465, 472, 475, 479, 491, 498, 503, 516, 522, 530, 536, 541, 543, 584, 591, 598, 615, 637, 647, 655, 672, 682, 705, 706, 766, 782, 782, 828, 848], "frequencies_at_zone_boundary_cm-1": {"q = (0, 0, 1/2)": [69, 90, 103, 109, 119, 126, 132, 133, 155, 156, 163, 166, 166, 171, 175, 185, 186, 189, 192, 198, 200, 200, 207, 214, 221, 221, 223, 235, 241, 245, 253, 254, 261, 262, 267, 267, 281, 284, 288, 299, 300, 331, 339, 344, 350, 351, 352, 354, 362, 364, 369, 381, 387, 388, 389, 392, 400, 408, 416, 417, 417, 424, 436, 450, 455, 456, 459, 469, 473, 473, 483, 483, 485, 517, 520, 551, 554, 557, 566, 582, 596, 600, 601, 625, 637, 639, 652, 667, 718, 724, 759, 769, 769, 773, 820, 832], "q = (0, 1/2, 0)": [70, 70, 84, 84, 113, 113, 123, 123, 145, 145, 160, 160, 166, 166, 171, 171, 176, 176, 185, 185, 200, 200, 206, 206, 220, 220, 231, 231, 232, 232, 242, 242, 252, 252, 267, 267, 281, 281, 282, 282, 298, 298, 318, 318, 325, 325, 358, 358, 368, 368, 382, 382, 398, 398, 406, 406, 418, 418, 430, 430, 436, 436, 451, 451, 461, 461, 463, 463, 476, 476, 491, 491, 518, 518, 528, 528, 551, 551, 553, 553, 591, 591, 614, 614, 658, 658, 665, 665, 705, 705, 767, 767, 805, 805, 839, 839], "q = (1/2, 0, 0)": [78, 78, 83, 83, 118, 118, 119, 119, 142, 142, 149, 149, 150, 150, 158, 158, 168, 168, 192, 192, 194, 194, 209, 209, 214, 214, 222, 222, 231, 231, 234, 234, 247, 247, 262, 262, 263, 263, 290, 290, 316, 316, 319, 319, 329, 329, 344, 344, 375, 375, 379, 379, 386, 386, 407, 407, 417, 417, 421, 421, 425, 425, 448, 448, 455, 455, 468, 468, 476, 476, 476, 476, 492, 492, 526, 526, 534, 534, 567, 567, 601, 601, 625, 625, 650, 650, 658, 658, 705, 705, 761, 761, 803, 803, 848, 848], "q = (1/2, 0, 1/2)": [84, 84, 104, 104, 125, 125, 133, 133, 150, 150, 155, 155, 176, 176, 178, 178, 191, 191, 194, 194, 201, 201, 208, 208, 221, 221, 228, 228, 248, 248, 250, 250, 253, 253, 261, 261, 282, 282, 296, 296, 325, 325, 343, 343, 344, 344, 364, 364, 366, 366, 383, 383, 391, 391, 392, 392, 397, 397, 406, 406, 432, 432, 440, 440, 451, 451, 466, 466, 474, 474, 485, 485, 517, 517, 522, 522, 531, 531, 563, 563, 599, 599, 620, 620, 641, 641, 650, 650, 740, 740, 754, 754, 781, 781, 821, 821], "q = (1/2, 1/2, 0)": [88, 88, 100, 100, 108, 108, 118, 118, 142, 142, 149, 149, 162, 162, 176, 176, 189, 189, 196, 196, 198, 198, 207, 207, 222, 222, 225, 225, 232, 232, 234, 234, 258, 258, 264, 264, 264, 264, 280, 280, 307, 307, 321, 321, 334, 334, 358, 358, 370, 370, 380, 380, 404, 404, 407, 407, 412, 412, 419, 419, 429, 429, 437, 437, 454, 454, 478, 478, 479, 479, 489, 489, 502, 502, 522, 522, 552, 552, 577, 577, 580, 580, 630, 630, 634, 634, 654, 654, 705, 705, 759, 759, 811, 811, 843, 843], "q = (1/2, 1/2, 1/2)": [104, 104, 111, 111, 132, 132, 136, 136, 139, 139, 155, 155, 171, 171, 184, 184, 197, 197, 198, 198, 208, 208, 217, 217, 217, 217, 244, 244, 247, 247, 250, 250, 261, 261, 285, 285, 291, 291, 303, 303, 308, 308, 340, 340, 346, 346, 354, 354, 365, 365, 390, 390, 391, 391, 400, 400, 406, 406, 426, 426, 428, 428, 434, 434, 439, 439, 452, 452, 473, 473, 488, 488, 521, 521, 523, 523, 553, 553, 566, 566, 574, 574, 621, 621, 636, 636, 654, 654, 731, 731, 756, 756, 784, 784, 820, 820], "q = (0, 1/2, 1/2)": [112, 112, 123, 123, 126, 126, 133, 133, 146, 146, 160, 160, 171, 171, 172, 172, 189, 189, 198, 198, 200, 200, 218, 218, 228, 228, 243, 243, 259, 259, 261, 261, 265, 265, 276, 276, 290, 290, 293, 293, 298, 298, 324, 324, 352, 352, 364, 364, 369, 369, 388, 388, 392, 392, 405, 405, 410, 410, 421, 421, 424, 424, 435, 435, 435, 435, 458, 458, 471, 471, 486, 486, 514, 514, 534, 534, 542, 542, 580, 580, 592, 592, 596, 596, 645, 645, 667, 667, 740, 740, 757, 757, 762, 762, 826, 826]}, "dispersion_cm-1": {"(ζ, 0, 0)": {"ζ = 0": [0, 0, 0, 96, 102, 117, 119, 120, 132, 134, 154, 156, 160, 163, 164, 166, 171, "…", 767, 782, 828, 833, 848], "ζ = 1/4*": [42, 46, 72, 100, 106, 109, 116, 119, 137, 138, 150, 152, 154, 159, 161, "…", 765, 790, 816, 842, 848], "ζ = 1/2": [78, 78, 83, 83, 118, 118, 119, 119, 142, 142, 149, 149, 150, 150, 158, 158, 168, 168, 192, 192, 194, 194, 209, 209, 214, 214, 222, 222, 231, 231, "…", 658, 658, 705, 705, 761, 761, 803, 803, 847, 847]}, "(0, ζ, 0)": {"ζ = 0": [0, 0, 0, 96, 102, 114, 117, 120, 132, 134, 154, 156, 160, 162, 164, 166, 175, "…", 782, 782, 818, 828, 848], "ζ = 1/4*": [41, 43, 83, 89, 107, 112, 115, 124, 138, 143, 149, 151, 153, 164, 170, "…", 773, 793, 814, 832, 845], "ζ = 1/2": [70, 70, 84, 84, 113, 113, 123, 123, 145, 145, 160, 160, 166, 166, 171, 171, 176, 176, 185, 185, 200, 200, 206, 206, 220, 220, 231, 231, 232, 232, "…", 665, 665, 705, 705, 767, 767, 805, 805, 839, 839]}, "(0, 0, ζ)": {"ζ = 0": [0, 0, 0, 96, 102, 114, 117, 120, 132, 134, 156, 156, 160, 162, 164, 166, 171, "…", 770, 782, 782, 828, 848], "ζ = 1/4*": [54, 62, 77, 114, 118, 120, 120, 135, 144, 153, 155, 159, 163, 166, 167, "…", 771, 775, 776, 824, 840], "ζ = 1/2": [69, 90, 103, 109, 119, 126, 132, 133, 155, 156, 163, 166, 166, 171, 175, "…", 769, 769, 773, 820, 832]}}, "density_of_states": {"bin_width_cm-1": 50, "percent_of_modes": [0, 3, 7, 11, 12, 9, 6, 9, 10, 8, 5, 4, 4, 2, 2, 4, 3]}, "mean_frequency_cm-1": 377, "mean_frequency_by_element_cm-1": {"Ca": 198, "Ti": 325, "O": 434}, "debye_temperature_of_the_mean_frequency_K": 723, "widest_gap_cm-1": 9, "branch_groups": [{"branches": 88, "range_cm-1": [0, 682], "kinetic_energy_percent": {"O": 60, "Ti": 26, "Ca": 14}}, {"branches": 8, "range_cm-1": [691, 848], "kinetic_energy_percent": {"O": 88, "Ti": 12}}], "zero_point_energy_meV_per_atom": 70.1, "vibrational_free_energy_meV_per_atom": {"50 K": 70, "100 K": 69, "200 K": 62, "298 K": 47, "600 K": -32, "1000 K": -192}, "vibrational_entropy_J_per_K_mol_atoms": {"50 K": 0.7, "100 K": 3.4, "200 K": 10.7, "298 K": 17.4, "600 K": 32.2, "1000 K": 44.3}, "isochoric_heat_capacity_J_per_K_mol_atoms": {"50 K": 1.9, "100 K": 6.7, "200 K": 14.5, "298 K": 18.7, "600 K": 23.0, "1000 K": 24.2}, "isochoric_specific_heat_at_298_K_J_per_g_K": 0.693, "mean_on_site_force_constant_N_per_m": {"Ca": 107, "Ti": 390, "O": 210}, "rms_displacement_along_one_axis_at_298_K_Å": {"Ca": 0.084, "Ti": 0.067, "O": 0.082}, "rms_displacement_along_one_axis_at_0_K_Å": {"Ca": 0.049, "Ti": 0.039, "O": 0.056}, "rms_displacement_by_axis_at_298_K_Å": {"Ca": {"a": 0.093, "b": 0.073, "c": 0.085}, "Ti": {"a": 0.073, "b": 0.065, "c": 0.063}, "O": {"a": 0.091, "b": 0.08, "c": 0.073}}}, "structure": {"cell": {"a": 7.559, "b": 8.531, "c": 5.854}, "sites": [["Ca", "4g", 0.1362, 0.3353, 0], ["Ti", "4e", 0, 0, 0.2407], ["Ti", "4h", 0.1152, 0.6424, 0.5], ["O", "4f", 0, 0.5, 0.2871], ["O", "4g", 0.1566, 0.0564, 0], ["O", "4h", 0.1585, 0.0742, 0.5], ["O", "8i", 0.1046, 0.7946, 0.2606]], "relaxed_in": "r²SCAN", "starting_structure": "a guess, made by putting other elements into another crystal's structure, and relaxing or resizing it with learned potentials"}, "ground_state": {"method": "r²SCAN", "program": "dft", "energy_above_hull_meV_per_atom": 0, "magnetic_order": "none"}, "notes_on_the_results": {"notes": ["The optical frequencies at Γ are without the shift of the longitudinal modes, which takes none above the highest.", "The zone's boundary is listed only where a wave doubles the cell. The softest mode there has 45% of its kinetic energy on O, 34% on Ti and 22% on Ca. O moves furthest."]}, "run_times": {"this_property": ["r²SCAN single point (32 atoms, 64 k-points): 43 s on 4 vCPUs (AMD EPYC).", "r²SCAN single point, 122 runs: from 22 s (32 atoms, 64 k-points) to 2.3 min (64 atoms, 32 k-points) on 16 vCPUs, summing to 1.7 h.", "r²SCAN DFPT permittivity and Born charges with their ground state (32 atoms, 24 k-points, further k-points of its own for the field's response): 24 s on 16 vCPUs (AMD EPYC).", "phonopy, phonon spectrum and thermal properties from given force constants (32 atoms): 6 s on 4 vCPUs (AMD EPYC).", "phonopy, phonon density of states from given force constants (32 atoms): 2 s on 4 vCPUs (AMD EPYC).", "phonopy, phonon dispersion from given force constants (32 atoms): 2 s on 4 vCPUs (AMD EPYC).", "Together these used 28 vCPU-hours."]}}